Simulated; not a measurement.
{"series": "Pairs of Al on a site of Ge with a defect on a site of Ge in quartz-type GeO2, at the charge -2", "what_changes": "the partner", "about": "These values are gathered from the members' own records, and the series may have further members that aren't given here. A pair of members is compared in the methods that have both. The methods disagree on it if two put it in opposite orders, each by more than any stated margin, and it's otherwise too close to tell if one is within that margin. Signs are counted likewise. A percentage is null where the mean size is within the margin. Agreement between methods doesn't show that they're right.", "quantities": [{"quantity": "the relaxation volume with the Fermi level tied to the valence band's edge, in Å³", "methods_and_checks": ["Plane-wave PAW DFT, from supercells' stresses, with each method on its own lattice. Against measurements, and as a share of their mean size, HSE06 missed the volumes of 12 dopants in Si, Ge, GaAs and diamond by 20% on average, the pressure shifts of 16 levels in Si, Ge, GaAs and InP by 19%, and the traceless dipoles of 6 defects in Si and diamond by 26%, with every clear sign right. Most of those levels' shifts are largely the band's own. No other host was checked, and so no oxide or nitride."], "members": [{"member": "Al on a site of Ge", "note": "In the search this pair lay above its separated parts at every Fermi level, so it isn't bound, and would last only while they can't move.", "HSE06": 6.6, "DD-r²SCAN": 4.3, "r²SCAN": 3.7}, {"member": "Y on a site of Ge", "note": "In the search this pair lay above its separated parts at every Fermi level, so it isn't bound, and would last only while they can't move.", "HSE06": 24.6, "DD-r²SCAN": 19.6, "HSEsol": 17.8}], "agreement": {"margin": 0.7, "all methods": {"on_each_member's_sign": {"agree": 2, "disagree": 0}, "on_each_pair's_order": {"agree": 1, "disagree": 0}}, "DD-r²SCAN against HSE06": {"on_each_member's_sign": {"agree": 2, "disagree": 0}, "on_each_pair's_order": {"agree": 1, "disagree": 0}, "mean_difference": -3.65, "mean_absolute_difference_as_percent_of_the_mean_size": 23.4, "mean_absolute_difference_in_changes_between_members_as_percent_of_their_mean_size": 15.0}}}]}